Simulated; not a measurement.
{"series": "incorporation of an adatom, as the crystal changes (dopant: N; face: (001)-2×1; cover: none)", "what_changes": "the crystal", "about": "These values are gathered from the members' own records, and the series may have further members that aren't given here. A pair of members is compared in the methods that have both. The methods disagree on it if two put it in opposite orders, each by more than any stated margin, and it's otherwise too close to tell if one is within that margin. Signs are counted likewise. A percentage is null where the mean size is within the margin. Agreement between methods doesn't show that they're right.", "quantities": [{"quantity": "the incorporation energy, in eV", "methods_and_checks": ["Plane-wave PAW DFT on slabs in the DFT code, with no zero-point terms. A learned potential proposed the structures, r²SCAN+rVV10 converged them, and any other method is a single point on those. This sort of energy hasn't been checked against measurements. RPBE has no dispersion term, so can put a state that dispersion binds, as it does a large adsorbed molecule, far too high. The methods' agreement is therefore also counted without it."], "members": [{"member": "Ge", "r²SCAN+rVV10": -0.04, "HSE06-D3(BJ)": 0.07, "rev-vdW-DF2": -0.11, "RPBE": -0.14}, {"member": "Si", "note": "The program warned of one of its states in HSE06-D3(BJ).", "r²SCAN+rVV10": -0.4, "HSE06-D3(BJ)": -0.34, "rev-vdW-DF2": -0.34, "RPBE": -0.38}], "agreement": {"margin": 0.03, "all methods but RPBE": {"on_each_member's_sign": {"agree": 1, "disagree": 1}, "on_each_pair's_order": {"agree": 1, "disagree": 0}}, "all methods": {"on_each_member's_sign": {"agree": 1, "disagree": 1}, "on_each_pair's_order": {"agree": 1, "disagree": 0}}, "HSE06-D3(BJ) against r²SCAN+rVV10": {"on_each_member's_sign": {"agree": 1, "disagree": 1}, "on_each_pair's_order": {"agree": 1, "disagree": 0}, "mean_difference": 0.085, "mean_absolute_difference_as_percent_of_the_mean_size": 38.6, "mean_absolute_difference_in_changes_between_members_as_percent_of_their_mean_size": 13.9}, "rev-vdW-DF2 against r²SCAN+rVV10": {"on_each_member's_sign": {"agree": 2, "disagree": 0}, "on_each_pair's_order": {"agree": 1, "disagree": 0}, "mean_difference": -0.005, "mean_absolute_difference_as_percent_of_the_mean_size": 29.5, "mean_absolute_difference_in_changes_between_members_as_percent_of_their_mean_size": 36.1}, "RPBE against r²SCAN+rVV10": {"on_each_member's_sign": {"agree": 2, "disagree": 0}, "on_each_pair's_order": {"agree": 1, "disagree": 0}, "mean_difference": -0.04, "mean_absolute_difference_as_percent_of_the_mean_size": 27.3, "mean_absolute_difference_in_changes_between_members_as_percent_of_their_mean_size": 33.3}}}]}